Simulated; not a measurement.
{"film": "amorphous In₂O₃", "defect": "an added O₂ molecule", "series": "O₂ molecules in amorphous In₂O₃, from site to site", "method": "Plane-wave PAW DFT in our DFT code, at the one k-point (¼, ¼, ¼) and at the film's own fixed lattice. r²SCAN found the structures, with the middle of a smooth cutoff at 330 eV in the searches and then at 540 eV. HSE06, DD-PBE0 and HISS are single points at those structures, at 510 eV. DD-PBE0 has 1/ε∞ = 0.243 of exact exchange, by the film's calculated ε∞, and HISS is a double range-separated hybrid. An even number of electrons was relaxed without spin, and then tested for a lower magnetic state in r²SCAN, but not in the hybrids. \"HSE06, relaxed\" is no single point, but has each structure converged again in HSE06. At each charge DFT relaxed starting structures about the site. Where a first round of those gave a form of the wanted sort, with an even number of electrons, a learned potential proposed more. The lowest form of that sort was taken, which needn't be the lowest in the cell. Where hops were searched, it then settled, step by step, into any lower minimum that it reaches with its charge kept, either over less than 0.2 eV or, if that minimum is no hop away, by a way no higher than its lowest hop. The film wasn't annealed about it. The two added O stay bonded: as a molecule at 0, a superoxide at −1 and a peroxide at −2. Unlike other even forms, the molecule was relaxed with spin, as a triplet, and has to keep at least 1.4 of its spin of 2 on its own atoms. Two separate added O may lie lower, and so may the charge −4, as two oxide ions. The first starts lay within about 3.5 Å of the chosen O, and were followed wherever they relaxed to. No dispersion correction was added, which would lower a molecule's energy in the film. Its turning and rattling are treated as harmonic vibrations, which is crude in a wide void. A hop moves the defect by over 1.5 Å, or changes which anions are bonded to each other. It keeps its charge all the way, and in r²SCAN has a barrier back of at least 0.15 eV. Ways on which the charge leaves for a band weren't aimed at, and don't count. A hop may only cross the void that it's in, and leaving that can take several times as much, so the lowest doesn't show how mobile it is. It starts beside its cell's widest void, so the barriers to leaving that are probably higher than those between narrower places. Only the triplet's moves to other voids were aimed at, and at most sites only to those in which the molecule has at least 1.6 of its spin. That shuts out narrow voids, and any where it shares its spin with the film's O. A way counts if it keeps 1.4 at every minimum, though it may have less at a saddle. Splitting, or bonding to the film's O as a singlet, may be easier. A hop's barrier is r²SCAN's highest saddle over the start, with no zero-point energy or correction for images. Where it has several, those within 0.1 eV of that one were tested too, and some lower ones, as where its prefactor is large. Its rate adds the waiting time over any of them that lengthens the wait by a quarter or more in some method. An untested one may still be the slowest. A rate is along that one way, and counts no time in any minimum but the start. A hop's end may fall further. A single hop may be undone, so these aren't the activation energies of diffusion. Climbing-image nudged elastic bands (NEBs) ran towards the likeliest neighbouring minima. A saddle was sought at each hump, and any that converged was relaxed down both sides, until saddles, or NEBs with no hump, joined the two ends, or a few rounds had run. The lowest hops found are given, with each sort of end in turn. Rates are from harmonic transition-state theory with quantum modes and no thermal expansion, times Skodje and Truhlar's tunnelling factor for a parabolic barrier. A prefactor is one saddle's rate divided by exp(−barrier/kT), so it includes the zero-point energy, which the barrier leaves out. Every method's rate has r²SCAN's prefactor, in which any other mode within 15 cm⁻¹ of zero counts as 15. The modes are the whole cell's, at the lower cutoff. Structures and charges are r²SCAN's. A way that was still unjoined after a few rounds of NEBs was dropped, unless those put it under every joined hop, in which case more were run. In, Ga and Zn count as bonded to O, F or N within 2.65, 2.35 and 2.5 Å, and to Cl within 0.35 more. Two anions are bonded within 2.1 Å, or 2.3 with Cl. A metal's count of O leaves out an added O₂. Its bond to O is broken or made if it passes that length by 0.15 Å on both sides.", "film's_making": "The film is modelled by 7 cubic, periodic and stoichiometric cells of 180 atoms, with no surface and no hydrogen of their own. A learned potential cooled each from a melt, at 30 K/ps from 1,900 to 700 K, at no pressure. Most compositions were cooled more slowly, but those like this one then tend to crystallise. 5 more of this film's cells were dropped for beginning to crystallise. r²SCAN relaxed the cells to zero pressure, though a cube keeps a shear stress of about 1 GPa, and aged them: it put a vacancy (neutral, and +2) or a proton at each O, or a hydride beside each metal atom, relaxed, undid that and relaxed again, and kept any form that was over 0.04 eV lower with no O–O or metal–metal bond. A wider search can still find lower ones. A sputtered or ALD film isn't made so, and its structure may differ.", "known_errors": "At 14 sites of seven such defects in two compositions, r²SCAN's search was repeated with about twice the starts and paths. Two, of F and Cl in an O's place, found lower starts and hadn't ended. Of the others' 14 lowest barriers, eight stayed within 0.05 eV, and six fell, by 3 to 23%, so a lower hop is often missed. Converged again in cells four times as large, in r²SCAN at the lower cutoff, 13 barriers moved by 0.06 eV (root mean square; 4% of their mean), and one of them by about 20%. Another, which moves 26 atoms, didn't converge there. At the same structures, 94 r²SCAN barriers, none of them O₂'s, differed in VASP by 0.05 eV (root mean square; 4% of their mean), and the oxide ion's by 9%. Against the RPA at the same structures, 131 barriers of F, Cl, N₂ and the oxide ion differed by 8% in r²SCAN, 4% in HSE06, 5% in DD-PBE0 and 14% in HISS (root mean squares, over their mean of 1.3 eV). These defects' prefactors weren't tested, and nor was the harmonic approximation.", "lab_check": "We know of no measured barrier or rate that is surely this defect's, so these values are unchecked.", "cell": {"atoms": "In72 O108", "side_Å": 13.46, "film's_density_g/cm³": 6.77}, "site": "cell 1, site 159, an O that was chosen beside its cell's widest void", "charges": [{"charge": "0", "start": {"it_is": "a triplet O₂ molecule", "bonds": ["O–O at 1.216 Å"], "its_anions": [{"atom": "O", "its_metals_(and_how_many_O_each_has)": "none", "Bader_charge_e": -0.03, "spin": 0.91}, {"atom": "O", "its_metals_(and_how_many_O_each_has)": "In at 2.54 Å (5 O)", "Bader_charge_e": -0.15, "spin": 0.83}]}, "other_charges'_lowest_forms,_with_electrons_at_the_conduction_edge": {"−1": {"away_Å": 0.4, "over_this_start,_with_that_move_but_no_barrier_eV": {"r²SCAN": -0.22, "HSE06": -0.38, "DD-PBE0": -0.66, "HISS": -0.94, "HSE06, relaxed": -0.4}}, "−2": {"away_Å": 0.4, "over_this_start,_with_that_move_but_no_barrier_eV": {"r²SCAN": 0.03, "HSE06": -0.26, "DD-PBE0": -0.82, "HISS": -1.27, "HSE06, relaxed": -0.31}}}, "search": "12 relaxations at neighbouring places, 6 NEBs and 5 saddles, some of which may be the same", "hops": "None with a converged saddle, and its charge and spin kept all the way, was found within about 3.5 eV, which doesn't show that there is none.", "notes": ["In r²SCAN, HSE06, DD-PBE0, HISS and relaxed HSE06, another charge's lowest form lies under this one, so it may sooner change its charge in a film that has free electrons. Doing so in place may take more."]}], "note_on_the_runs": "A run of rough relaxations has up to four, with the time of all and the steps of the longest.", "run_times": ["rough r²SCAN relaxations of a search, in our DFT code, 3 runs (182 atoms): 2,411 to 3,179 s each on 8 vCPUs (Intel Xeon).", "rough r²SCAN bands, with their saddles and descents, in our DFT code, 6 runs (182 atoms): 780 to 11,555 s each on 8 vCPUs (Intel Xeon)."]}